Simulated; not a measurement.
{"property": "how strain changes a point defect's energies", "host": "β-Ga2O3", "formula": "Ga2O3", "defect": "As on a site of Ga", "symbol": "As_Ga", "method": "Plane-wave PAW DFT, in a supercell of 170 sites with one k-point away from Γ, Gaussian smearing of 0.01 eV and no symmetry, at 0 K and without vibrations, dispersion or spin–orbit coupling. Each charge starts from its own lowest site, structure and spin, which a search of many sites, rebonded shapes and random moves had found in r²SCAN and HSE06, without strain. HSE06 relaxed the atoms to 0.005 eV/Å without strain, and to 0.01 at each strain of the series. DD-r²SCAN and r²SCAN each moved the atoms again, without strain. Each method has its own lattice and elastic constants, and its cutoff's middle is 510 eV in HSE06, 570 eV in DD-r²SCAN and 570 eV in r²SCAN. DD-r²SCAN is a dielectric-dependent global hybrid on r²SCAN, whose 26.5% of exact exchange is the inverse of r²SCAN's optical permittivity. G₀W₀ gives only the slope of the host's gap, on r²SCAN's orbitals and lattice and among 4×2×2 k-points, and warned that its gap or screening isn't converged. Each relaxed cell was searched for lower electronic states. A strained one starts from the unstrained structure and magnetic order, so another form may come lower under strain. Dipoles come from the stress less the perfect supercell's, averaged over the defect's own symmetry. Charged formation energies have Kumagai and Oba's correction, with r²SCAN's static permittivity and its slope in the strain. Their dipoles take the band edge's own slope, in place of the program's estimated offset.", "known_error": "Against measurements, and as a share of their mean size, HSE06 missed the volumes of 12 dopants in Si, Ge, GaAs and diamond by 20% on average, the pressure shifts of 16 levels in Si, Ge, GaAs and InP by 19%, and the traceless dipoles of 6 defects in Si and diamond by 26%, with every clear sign right. Most of those levels' shifts are largely the band's own. No other host was checked, and so no oxide or nitride.", "definitions": "Strain and stress are positive in tension. The conventional cell's a lies along x and its b in the plane of x and y, and tensors are listed as xx, yy, zz, yz, xz and xy. The elastic dipole is minus the formation energy's slope in the strain, with the atoms' chemical potentials fixed. The relaxation volume is that energy's slope in the pressure, where 1 Å³ is 6.24 meV/GPa. It's the crystal's change of volume at a fixed number of sites. An atom's listed neighbours are only its nearest, and may leave out bonds that are over about a tenth longer. A charged defect's values depend on where its electrons go, and have the Fermi level tied to the valence band's top unless they name the conduction band. Where a strain splits either edge, dipoles and slopes take its mean, while the series takes the highest valence state and the lowest conduction one. Under biaxial strain the crystal is a film on the named plane with a free face, and under uniaxial stress a bar along the named direction with free sides, both by linear elasticity. The values hold only for the printed form and its copies under the host's symmetry. Any form on an unlike site or along an unlike bond wasn't strained, though it can lie close in energy and have slopes of the other sign.", "notes": [], "host_crystal": {"space_group": "C2/m", "a_b_c_Å": {"HSE06": [12.279, 3.042, 5.808], "DD-r²SCAN": [12.163, 3.017, 5.77], "r²SCAN": [12.256, 3.04, 5.809]}, "β_in_HSE06_degrees": 103.8, "volume_per_atom_Å3": {"HSE06": 10.53, "DD-r²SCAN": 10.28, "r²SCAN": 10.51}, "bulk_modulus_GPa": {"HSE06": 181, "DD-r²SCAN": 197, "r²SCAN": 181}, "elastic_constants_in_HSE06_GPa": {"C11": 246, "C12": 127, "C13": 135, "C15": -19, "C22": 357, "C23": 81, "C25": 14, "C33": 358, "C35": 8, "C44": 52, "C46": 18, "C55": 76, "C66": 99}, "band_gap_eV": {"HSE06": 4.19, "DD-r²SCAN": 5.74, "r²SCAN": 3.02}, "gap_under_pressure_meV_per_GPa": {"HSE06": 46.3, "DD-r²SCAN": 44.7, "r²SCAN": 45.0, "G₀W₀": 53.8}, "dipole_to_add_per_unit_charge_for_the_conduction_band_in_HSE06_eV": [8.4, 7.8, 9.0, 0.0, -0.6, 0.0]}, "states": [{"charge": 2, "net_spin_μB": 0, "structure_in_HSE06": {"point_group_within_0.1_Å": "m", "in_words": "One As has 4 O at 1.68 to 1.70 Å, and lies on a site of Ga, which in the perfect crystal has 4 neighbours at a mean 1.84 Å.", "nearest_atoms_Å": ["As 0.00 0.00 0.00", "O 0.46 0.00 1.62", "O 1.23 0.00 -1.16", "O -0.91 -1.41 -0.27", "O -0.91 1.41 -0.27"]}, "Bader_charges_and_volumes_in_HSE06": "As +2.91 e and 7.2 Å³; the perfect host's Ga +2.01 e and 7.7 Å³; the perfect host's O -1.34 e and 12.4 Å³", "elastic_dipole_eV": {"HSE06": [1.7, 1.2, 1.2, 0.0, 1.7, 0.0], "DD-r²SCAN": [1.4, 1.3, 0.8, 0.0, 1.8, 0.0], "r²SCAN": [0.9, 1.0, 1.2, 0.0, 1.3, 0.0]}, "relaxation_volume_Å3": {"HSE06": 1.3, "DD-r²SCAN": 1.0, "r²SCAN": 1.0}, "relaxation_volume_with_the_Fermi_level_at_the_conduction_band_Å3": {"HSE06": 16.1, "DD-r²SCAN": 15.3, "r²SCAN": 15.4}, "slopes_of_the_formation_energy": {"meV_per_%_of_biaxial_strain": {"(0 0 1)": {"HSE06": -24, "DD-r²SCAN": -24, "r²SCAN": -14}}, "meV_per_%_of_strain_under_uniaxial_stress": {"[1 0 0]": {"HSE06": -16, "DD-r²SCAN": -14, "r²SCAN": -7}}}}, {"charge": 0, "net_spin_μB": 0, "structure_in_HSE06": {"point_group_within_0.1_Å": "m", "in_words": "One As has 3 O at 1.88 to 1.96 Å, and lies 0.15 Å from a site of Ga, which in the perfect crystal has 6 neighbours at a mean 2.00 Å.", "nearest_atoms_Å": ["As 0.00 0.00 0.00", "O 0.39 -1.48 -1.09", "O 0.39 1.48 -1.10", "O -1.92 0.00 -0.42"]}, "Bader_charges_and_volumes_in_HSE06": "As +1.90 e and 10.7 Å³", "elastic_dipole_eV": {"HSE06": [10.1, 10.5, 10.1, 0.0, 2.2, 0.0], "DD-r²SCAN": [11.2, 11.9, 11.2, 0.0, 2.8, 0.0], "r²SCAN": [10.0, 10.6, 10.0, 0.0, 2.1, 0.0]}, "relaxation_volume_Å3": {"HSE06": 9.1, "DD-r²SCAN": 9.3, "r²SCAN": 9.0}, "slopes_of_the_formation_energy": {"meV_per_%_of_biaxial_strain": {"(0 0 1)": {"HSE06": -148, "DD-r²SCAN": -165, "r²SCAN": -146}}, "meV_per_%_of_strain_under_uniaxial_stress": {"[1 0 0]": {"HSE06": -45, "DD-r²SCAN": -51, "r²SCAN": -43}}}}], "levels": [{"transition": "(+2/0)", "notes": ["These charges' lowest forms are different centres, on unlike sites. So this level and its shifts hold only if the defect can move from one to the other."], "above_the_valence_band_eV": {"HSE06": 3.13, "DD-r²SCAN": 4.03, "r²SCAN": 2.21}, "growth_of_its_distance_from_the_valence_band_meV_per_GPa": {"HSE06": 24, "DD-r²SCAN": 26, "r²SCAN": 25}, "growth_of_its_distance_from_the_conduction_band_meV_per_GPa": {"HSE06": 22, "DD-r²SCAN": 19, "r²SCAN": 20}}], "agreement_of_the_methods": "Each of the defect's volumes and slopes has 3 methods. Of the 9 that aren't close to zero, they agree on every sign, and their range is a median 15% of the largest size. They agree on the order of the charges' volumes.", "series_in_HSE06": {"hydrostatic_pressure": {"volume_change_%": [-1.5, 0.0, 1.5], "pressure_GPa": [2.8, 0.0, -2.63], "band_gap_eV": [4.316, 4.19, 4.065], "charge_+2": {"change_in_formation_energy_meV": [23, 0, -28], "the_same_at_the_conduction_band_meV": [274, 0, -279], "mean_distance_from_As_to_its_4_nearest_O_Å": [1.689, 1.692, 1.695]}, "charge_0": {"change_in_formation_energy_meV": [154, 0, -154], "mean_distance_from_As_to_its_3_nearest_O_Å": [1.911, 1.908, 1.903]}, "(+2/0)_between_different_centres_above_the_valence_band_eV": [3.193, 3.127, 3.064]}, "biaxial_strain_on_(0 0 1)": {"strain_%": [-2.0, -1.0, 0.0, 1.0, 2.0], "stress_GPa": [-7.17, -3.62, 0.0, 3.62, 7.17], "volume_change_per_unit_strain": 1.39, "band_gap_eV": [4.386, 4.293, 4.19, 4.038, 3.861], "rise_of_the_valence_top_beyond_its_mean_slope_meV": [-2, -1, 0, 41, 98], "charge_+2": {"change_in_formation_energy_meV": [36, 22, 0, 51, 124], "the_same_at_the_conduction_band_meV": [428, 227, 0, -253, -534], "mean_distance_from_As_to_its_4_nearest_O_Å": [1.688, 1.69, 1.692, 1.694, 1.697]}, "charge_0": {"change_in_formation_energy_meV": [289, 146, 0, -150, -305], "mean_distance_from_As_to_its_3_nearest_O_Å": [1.908, 1.908, 1.908, 1.906, 1.905]}, "(+2/0)_between_different_centres_above_the_valence_band_eV": [3.254, 3.189, 3.127, 3.026, 2.912]}, "uniaxial_stress_along_[1 0 0]": {"strain_%": [-1.0, 0.0, 1.0], "stress_GPa": [-1.6, 0.0, 1.59], "volume_change_per_unit_strain": 0.39, "band_gap_eV": [4.221, 4.19, 4.157], "charge_+2": {"change_in_formation_energy_meV": [13, 0, -16], "the_same_at_the_conduction_band_meV": [75, 0, -83], "mean_distance_from_As_to_its_4_nearest_O_Å": [1.692, 1.692, 1.692]}, "charge_0": {"change_in_formation_energy_meV": [46, 0, -45], "mean_distance_from_As_to_its_3_nearest_O_Å": [1.91, 1.908, 1.905]}, "(+2/0)_between_different_centres_above_the_valence_band_eV": [3.143, 3.127, 3.113]}}, "run_times": ["HSE06 relaxation and search for lower states of the perfect supercell, in the DFT code (170 atoms): 29 s on one H200.", "HSE06 relaxation and search for lower states, in the DFT code, 2 runs (170 atoms): 32 to 42 s each on one H200.", "HSE06 relaxations and searches for lower states under strain of the perfect supercell, in the DFT code, 2 runs (170 atoms): 53 to 57 s each on one H200.", "HSE06 relaxations and searches for lower states under strain of the perfect supercell, in the DFT code (170 atoms): 91 s on one H100.", "HSE06 relaxations and searches for lower states under strain, in the DFT code (170 atoms): 180 s on one H100.", "HSE06 relaxations and searches for lower states under strain, in the DFT code (170 atoms): 219 s on one H200.", "DD-r²SCAN relaxation and search for lower states of the perfect supercell, in the DFT code (170 atoms): 42 s on one H200.", "DD-r²SCAN relaxation and search for lower states, in the DFT code, 2 runs (170 atoms): 41 to 47 s each on one H200.", "r²SCAN relaxation and search for lower states of the perfect supercell, in the DFT code (170 atoms): 139 s on 8 vCPUs (AMD EPYC).", "r²SCAN relaxation and search for lower states, in the DFT code, 2 runs (170 atoms): 224 to 228 s each on 8 vCPUs (AMD EPYC, Intel Xeon)."]}